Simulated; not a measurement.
{"formula": "PbZr3O8", "space_group": "I-42m", "property": "band gap", "method": {"name": "HSE06, without phonons or spin–orbit coupling, but for the values that name the coupling", "program": "dft", "known_error": "In our tests on 150 semiconductors to which it gave 1 to 4 eV, HSE06 missed the measured gap by 0.3 eV on average, and was up to about 1 eV too narrow in ionic ones."}, "notes": ["The change that spin–orbit coupling makes to the gap is from HSE06 made self-consistent with it.", "Coordinates of k are in the reciprocal axes of the conventional cell."], "structure": {"cell": {"a": 5.143, "c": 10.653}, "sites": [["Pb", "2a", 0, 0, 0], ["Zr", "2b", 0, 0, 0.5], ["Zr", "4d", 0, 0.5, 0.25], ["O", "8i", 0.2284, 0.2284, 0.3429], ["O", "8i", 0.2474, 0.2474, 0.0982]], "relaxed_in": "r²SCAN", "starting_structure": "a guess, made by putting other elements into another crystal's structure, and relaxing or resizing it with learned potentials"}, "values": {"band_gap_eV": 3.59, "gap_type": "indirect", "valence_top_at": "zone-boundary point k = (0, 0, 1)", "conduction_bottom_at": "Γ", "least_direct_gap_eV": 3.67, "least_direct_gap_at": "Γ", "band_gap_with_spin_orbit_eV": 3.61, "least_direct_gap_with_spin_orbit_eV": 3.7}, "ground_state": {"method": "r²SCAN", "program": "dft", "energy_above_hull_meV_per_atom": 45, "band_gap_eV": 2.67, "band_gap_with_spin_orbit_eV": 2.69, "magnetic_order": "none"}, "run_times": {"this_property": ["HSE06 single point with band energies (12 atoms, 75 k-points, bands at 4 k-points): 22 s on 16 vCPUs (AMD EPYC).", "HSE06 single point (12 atoms, 32 k-points): 8 s on 16 vCPUs (AMD EPYC).", "HSE06+SOC single point (12 atoms, 32 k-points): 42 s on 16 vCPUs (AMD EPYC).", "Together these used 19 vCPU-minutes."]}}